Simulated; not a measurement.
{"property": "local vibrational modes of a defect", "host": "In₀.₅Ga₀.₅As, with In and Ga in alternate (001) planes (the real alloy is mostly random)", "formula": "InGaAs2", "defect": "S on a site of As paired with a vacancy of In", "symbol": "S_As–v_In", "charge": "-2", "space_group_of_the_host": "P-4m2", "series": ["Local modes of S on a site of As paired with another defect, in In₀.₅Ga₀.₅As, with In and Ga in alternate (001) planes (the real alloy is mostly random)", "Local modes of S_As–v_In in In₀.₅Ga₀.₅As, with In and Ga in alternate (001) planes (the real alloy is mostly random), by charge", "Local modes of S_As–v_In(-2) across hosts"], "method": "Every value is calculated by DFT, and not measured, in the plane-wave PAW program VASP 6.6.1, and is in the meta-GGA r²SCAN unless it's under another method's name. The cell has 64 sites, on the lattice of r²SCAN in our DFT code, with a shifted 2×2×2 k-mesh, a cutoff of 500 eV and the PAW files As_GW, Ga_d_GW, In_d and S_GW. Its charge has a uniform background, and its forces no correction for that. Each run began with a rough one in PBEsol, from neutral atoms, whose mismatch in charge can set off a BRMIX warning there. The form and spin that it starts from were the lowest at this charge in HSE06, in a search of many sites, shapes and spins in our DFT code, on an earlier build, in which this charge is stable for some Fermi levels. That leaves out states whose carrier spreads into the host's bands. Such a search misses a lower form in about 4% of cases. r²SCAN relaxed that start, and moved the light atom (S#1) by ±0.02 Å along three axes. The other force constants began as the perfect supercell's in r²SCAN, with guessed springs for new bonds. Those that a local mode needs were then calculated, by further moves along it, until at least 95% of it lay along calculated moves. That analysis is by our own code. To compare methods, r²SCAN, the screened hybrid HSE06 and the GGAs PBEsol and RPBE were each set to relax the defect in a cell of 64 sites with one k-point, and to move it there along the highest of those modes, up to three (only the highest of a degenerate set), allowing for a small change in their shape. All keep that one lattice. Each method's own would change its values. There is no dispersion term, spin–orbit coupling, temperature or zero-point expansion of the lattice.", "lab_check": "For modes of heavier atoms, r²SCAN passed a check against 45 measured lines in semiconductors, with none in an oxide. It found no mode for one. Its harmonic values of the rest were 2.0% off on average and 9% at worst, and its changes between defects in one host were 8% off, with the right sign in 269 of the 270 that were over 3%. HSE06 was about 2% off, and PBEsol and RPBE 3 to 4% too low. Over both H and heavier atoms, 45 isotope shifts were 4.6% off. Most of the measured lines were read in abstracts, reviews and tables, and no mode in a gap of the host's bands was among them.", "known_error": "No larger cell was tried in this host. In silicon, a cell of this size with this k-mesh mostly gave wavenumbers up to 3% lower than one of 216 sites, and another structure for H beside Pt or Ag. Harder PAW files at 950 eV changed 115 defects' modes by 0.5% on average and 7% at most. Moving every atom changed three defects' by at most 0.2%. A mode near a band's edge can count as local in one cell and not in another, and one can be missed if it's weakly localised, above all in a gap, or if it lies mostly on a displaced neighbour. Under 1,000 cm⁻¹ HSE06's values, which come from its forces, are now and then rough. ", "definitions": "A local mode here lies outside the perfect crystal's phonon bands (over 1% above their top, or in a gap and 2.5% clear of them), and has at least 30% of its kinetic energy on the light atoms and their neighbours. The defect's other atoms may have modes of their own, which are given apart, and only where they were calculated and lie over 2% above the bands. The point group is that of the atoms within about 3 Å of the defect, to 0.05 Å. Modes that it makes degenerate are given as one, at their mean, since the cell's shape and its k-points can split them, and can lower the point group too. Wavenumbers are harmonic unless they're called anharmonic, and are for each element's commonest isotope. Whether a mode shows in infrared absorption or Raman scattering isn't calculated. A light atom's force constants and own wavenumbers are with every other atom held, along its three principal axes, and aren't lines of a spectrum. Its quartiles are those of the wavenumbers among which its kinetic energy along that axis is shared once all atoms move. Inside the host's bands these are rough, since they rest mostly on the perfect crystal's force constants, and are no sharp lines. A small v is a vacancy.", "notes": ["The perfect host's force constants were partly calculated with the PAW file In_d_GW in place of In_d.", "In the search this charge was stable over less than 0.15 eV of Fermi levels in HSE06 and not stable in r²SCAN, so it may not occur in equilibrium."], "structure_in_r²SCAN": {"shape": "One S lies on a 4-fold site of As, with 2 Ga at 2.41 Å and 1 In at 2.58 Å. A 4-fold site of In is empty, 2.66 Å from the S.", "point_group": "Cs", "atoms_Å": {"S#1": "0.000 0.000 0.000", "Ga#2": "-0.005 2.028 -1.302", "Ga#3": "-0.006 -2.029 -1.301", "In#4": "-2.005 0.000 1.628"}, "largest_force_left_eV/Å": 0.006}, "electrons_in_r²SCAN": {"net_spin_μB": 0, "least_gap_within_one_spin_at_the_k_point_eV": 1.05, "energies_of_other_net_spins_above_it_unrelaxed_with_64_sites_and_one_k_point_eV": {"2 μB": 1.26}}, "top_of_the_host's_phonon_bands_in_r²SCAN": "267 cm⁻¹, from the force constants of a perfect cell of 216 sites. Those lack the long-range field of the longest longitudinal optical waves, which may lie higher, or in a gap. Without that field a gap among the optical bands can also close, and a mode in it then isn't listed.", "local_modes": [{"r²SCAN_wavenumber_cm⁻¹": 276, "degeneracy": 1, "lies": "3% above the host's phonon bands, but so near them that the longest longitudinal optical waves, which the cell lacks, may reach it", "shares_of_its_kinetic_energy": {"S#1": 0.72, "Ga#2": 0.05, "Ga#3": 0.05, "In#4": 0.04}, "moves_for_a_longest_of_1": {"S#1": "0.53 0.00 -0.85", "Ga#2": "-0.04 -0.05 0.17", "Ga#3": "-0.04 0.04 0.17", "In#4": "-0.09 0.00 0.08"}, "changes_of_bonds_with_those_moves": {"S#1–Ga#3": -0.59, "S#1–Ga#2": -0.59, "S#1–In#4": 1.06}, "direction_of_S#1's_move": "32° from the c axis", "isotopes_in_r²SCAN": [{"change": "³⁴S in place of ³²S at S#1", "wavenumber_cm⁻¹": 271, "shift_cm⁻¹": -5.6}], "by_method_with_64_sites_and_one_k_point_cm⁻¹": {"r²SCAN": 281, "HSE06": 286, "PBEsol": 274, "RPBE": 280}, "methods'_range_as_%_of_their_mean": 4.1}], "light_atoms_in_r²SCAN": [{"atom": "S#1", "neighbours_Å": {"Ga#3": 2.41, "Ga#2": 2.41, "In#4": 2.583}, "principal_axes": [{"axis": "-0.58 0.00 0.82", "force_constant_eV/Å²": 7.73, "own_wavenumber_cm⁻¹": 256, "quartiles_cm⁻¹": [260, 280, 280]}, {"axis": "0.00 1.00 0.00", "force_constant_eV/Å²": 6.89, "own_wavenumber_cm⁻¹": 242, "quartiles_cm⁻¹": [240, 270, 270]}, {"axis": "0.82 0.00 0.58", "force_constant_eV/Å²": 3.58, "own_wavenumber_cm⁻¹": 175, "quartiles_cm⁻¹": [110, 190, 200]}]}], "bonds_by_method_with_64_sites_and_one_k_point_Å": {"mean from S#1 to Ga#3 and Ga#2": {"r²SCAN": 2.408, "HSE06": 2.406, "PBEsol": 2.406, "RPBE": 2.417}}, "host_crystal": {"primitive_cell_Å": ["4.1530 0.0000 0.0000", "0.0000 4.1530 0.0000", "0.0000 0.0000 5.9224"], "supercell_matrices": {"64 sites": [[2, -2, 0], [2, 2, 0], [0, 0, 2]]}}, "run_times": ["r²SCAN relaxation, force constants and local modes, in VASP, in the small cell, on a 2×2×2 k-mesh (63 atoms): 3,606 s on 32 vCPUs (Intel Xeon).", "r²SCAN relaxation and displacements, in VASP, in the small cell (63 atoms): 1,019 s on 16 vCPUs (AMD EPYC).", "HSE06 relaxation and displacements, in VASP, in the small cell (63 atoms): 1,874 s on 32 vCPUs (AMD EPYC).", "PBEsol relaxation and displacements, in VASP, in the small cell (63 atoms): 408 s on 16 vCPUs (AMD EPYC).", "RPBE relaxation and displacements, in VASP, in the small cell (63 atoms): 422 s on 16 vCPUs (AMD EPYC).", "r²SCAN single point at another spin, in VASP, in the small cell (63 atoms): 245 s on 32 vCPUs (AMD EPYC)."]}